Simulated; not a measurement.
{"material": "F-43m AlSb(110) on F-43m ZrCoBi(110)", "family": "junctions of semiconductors and insulators", "design": {"substrate": "ZrCoBi", "film": "AlSb", "fit": 1}, "method": "One abrupt interface between two stoichiometric slabs in vacuum, at 0 K, with the film strained to the substrate. Indices are on the axes of each space group's standard setting. Each crystal was relaxed beforehand in r²SCAN+rVV10 in VASP. The learned potential PET-MAD ranked its faces and endings, and with D3 chose the arrangement, and but for magnetic metals and some other magnets set the film's thinning and inner displacements and each slab's far face, which DFT holds as they are. r²SCAN+rVV10 in our DFT code (PAW, 480 eV, dipole correction) relaxed up to 6 Å on each side of the interface, and the same atoms of each slab alone, for up to three pairs of endings. The values are those of the pair with the highest work of separation less the cost of its two cuts, which is the potential's less what the bare slabs gain in DFT. Band edges are those of the unstrained bulk crystals in HSE06, plus any spin–orbit shift from r²SCAN in VASP, lined up by the atoms' potentials in each slab's middle, and followed to the interface along any field there.", "check_against_measurements": {"summary": "The valence offsets were compared with published measurements on 103 pairs, whatever face was measured, and the conduction offsets on 40, many of them derived from measured gaps. They were 0.91 and 0.93 eV off (root mean square). Half of the valence offsets were within 0.38 eV, but 19 missed by over 1 eV, and the worst by 3.9 eV. Sorted afterwards, those with a face that is said to be made neutral by a partly filled plane, or with a warning of a field, did no better than predicting no change, and those with a gap of over 6 eV were about 1.2 eV off. The work and the dipole are unchecked. About a fifth of the library was added after this comparison: most of its magnets, ordered alloys and semimetals, every crystal of over 24 atoms, and those with Pr, Nd or a noble gas.", "properties": {"valence offset": {"bar": "missed, with a mean error in a change of 0.92 eV, against a bar of 0.35 and 1.76 for predicting no change", "least_change_taken_as_resolved": "0.95 eV"}, "conduction offset": {"bar": "missed, with a mean error in a change of 0.70 eV, against a bar of 0.35 and 1.42 for predicting no change", "least_change_taken_as_resolved": "0.95 eV"}}}, "known_limit": "Our DFT code often warns that a k-mesh, which is shifted off Γ, lacks the crystal's symmetry. For 107 bulk crystals with that warning, the HSE06 gaps were within 0.1 eV of VASP's. Its effect on the slabs is untested.", "warnings": ["Nothing tests how far the two crystals would react in time, or whether this interface could be grown. Other faces, endings or oxygen contents can give very different values."], "caution": "Some of these results are doubtful; see the notes after them.", "substrate": {"formula": "ZrCoBi", "space_group": "F-43m", "lattice_lengths_A": [6.167, 6.167, 6.167], "face": "(110)", "cells_in_the_ending": 1, "outer_planes_before_relaxing": "ZrCoBi, ZrCoBi at 2.2 Å", "on_the_relaxed_bare_face": "each element's outermost atom lies at a depth of 0.0 Å for Bi, 0.4 Å for Zr and 0.5 Å for Co", "hse06_gap_eV": 1.3, "r2scan_rvv10_gap_without_spin_orbit_coupling_eV": 1.14, "spin_orbit_coupling_included": true, "bare_ionisation_energy_eV": 4.5, "bare_electron_affinity_eV": 3.2}, "film": {"formula": "AlSb", "space_group": "F-43m", "lattice_lengths_A": [6.165, 6.165, 6.165], "face": "(110)", "cells_in_the_ending": 1, "outer_planes_before_relaxing": "AlSb, AlSb at 2.2 Å", "on_the_relaxed_bare_face": "each element's outermost atom lies at a depth of 0.0 Å for Sb and 0.8 Å for Al", "note": "The lattice lengths are the unstrained crystal's, and the bare levels the strained film's.", "hse06_gap_eV": 1.55, "r2scan_rvv10_gap_without_spin_orbit_coupling_eV": 1.45, "spin_orbit_coupling_included": true, "bare_ionisation_energy_eV": 5.06, "bare_electron_affinity_eV": 3.5}, "fit": "1 cell of AlSb(110) on 1 of ZrCoBi(110), with [1-10] along [1-10], in 26.9 Å² and 55 atoms; the film is strained by +0.0% and +0.0% in the plane and +0.1% along its normal", "values": {"valence_offset_eV": -0.36, "conduction_offset_eV": -0.1, "work_of_separation_J_per_m2": 2.1, "shortest_distance_across_A": 2.55, "interface_dipole_eV": 0.21, "alignment": "between types I and II, as the two conduction edges are nearly level"}, "standard_errors": {}, "definitions": {"valence_offset_eV": "The film's valence edge less the substrate's.", "conduction_offset_eV": "The film's conduction edge less the substrate's.", "work_of_separation_J_per_m2": "The energy to part the interface into two relaxed slabs, with the film still strained.", "shortest_distance_across_A": "The shortest distance between an atom of the substrate and one of the film.", "interface_dipole_eV": "How far joining raises the film's levels against the substrate's, from where a common vacuum level puts them."}, "search": ["the learned potential PET-MAD, with D3's dispersion, relaxed 32 placings, and has a work of separation of 2.10 J/m² for this one", "ZrCoBi ends, before relaxing and in one cell of its face, in ZrCoBi, ZrCoBi at 2.2 Å", "AlSb ends, before relaxing and in one cell of its face, in AlSb, AlSb at 2.2 Å"], "other_endings": [], "bonding": "shortest distance across 2.55 Å (Sb–Co, the film's atom first); contacts within 1.17 times their covalent radii and 0.7 Å of both atoms' shortest: Sb–Co 3.7 per nm² at 2.55 Å, Al–Bi 3.7 per nm² at 2.81 Å, Al–Zr 3.7 per nm² at 2.87 Å, Sb–Zr 7.4 per nm² at 3.10 Å", "structure": {"cell_A": [[4.361, 0.0, 0.0], [0.0, 6.167, 0.0], [0.0, 0.0, 60.48]], "symbols": "Zr Co Bi Zr Co Bi Zr Co Bi Zr Co Bi Zr Co Bi Zr Co Bi Zr Co Bi Zr Co Bi Zr Co Bi Zr Co Bi Zr Co Bi Al Sb Al Sb Al Sb Al Sb Al Sb Al Sb Al Sb Al Sb Al Sb Al Sb Al Sb", "substrate_atoms": 33, "positions_from_the_learned_potential_A": [[4.36, 6.14, 7.49], [2.18, 4.61, 7.56], [4.36, 3.04, 7.12], [2.18, 3.11, 9.45], [4.36, 1.5, 9.49], [2.18, 0.03, 9.59], [0.0, 6.15, 11.73], [2.18, 4.62, 11.72], [4.36, 3.07, 11.68], [2.18, 3.08, 13.87], [0.0, 1.54, 13.87], [2.18, 0.0, 13.87], [0.0, 6.17, 16.05], [2.18, 4.63, 16.05], [0.0, 3.08, 16.05], [2.18, 3.08, 18.23], [0.0, 1.54, 18.23], [2.18, 0.0, 18.23], [0.0, 0.0, 20.41], [2.18, 4.63, 20.41], [0.0, 3.08, 20.41], [2.18, 3.08, 22.59], [0.0, 1.54, 22.59], [2.18, 0.0, 22.59], [0.0, 6.15, 24.75], [2.18, 4.62, 24.74], [4.36, 3.07, 24.78], [2.18, 3.08, 26.98], [4.36, 1.53, 26.94], [2.18, 0.01, 26.88], [0.0, 6.1, 29.03], [2.18, 4.66, 29.01], [0.0, 3.06, 29.18], [4.35, 0.93, 52.56], [2.17, 5.84, 53.36], [2.17, 4.52, 51.03], [4.35, 2.97, 50.9], [4.35, 1.39, 48.74], [2.17, 6.01, 48.78], [2.17, 4.49, 46.58], [4.35, 2.95, 46.58], [4.35, 1.41, 44.4], [2.17, 6.03, 44.4], [2.17, 4.49, 42.22], [4.35, 2.95, 42.22], [4.35, 1.41, 40.04], [2.17, 6.03, 40.04], [2.17, 4.49, 37.85], [4.35, 2.95, 37.85], [4.35, 1.39, 35.72], [2.17, 6.03, 35.66], [2.18, 4.5, 33.49], [4.36, 2.98, 33.57], [4.36, 1.42, 31.47], [2.18, 5.92, 31.23]], "relaxed_positions_A": [[4.36, 6.14, 7.49], [2.18, 4.61, 7.56], [4.36, 3.04, 7.12], [2.18, 3.11, 9.45], [4.36, 1.5, 9.49], [2.18, 0.03, 9.59], [0.0, 6.15, 11.73], [2.18, 4.62, 11.72], [4.36, 3.07, 11.68], [2.18, 3.08, 13.87], [0.0, 1.54, 13.87], [2.18, 0.0, 13.87], [0.0, 6.17, 16.05], [2.18, 4.63, 16.05], [0.0, 3.08, 16.05], [2.18, 3.08, 18.23], [0.0, 1.54, 18.23], [2.18, 0.0, 18.23], [0.0, 0.0, 20.41], [2.18, 4.63, 20.41], [0.0, 3.08, 20.41], [2.18, 3.08, 22.59], [0.0, 1.54, 22.59], [2.18, 0.0, 22.59], [-0.0, 6.15, 24.75], [2.18, 4.62, 24.76], [4.36, 3.07, 24.78], [2.18, 3.09, 26.97], [4.36, 1.52, 26.97], [2.18, 0.01, 26.9], [-0.0, 6.11, 29.05], [2.18, 4.67, 29.03], [-0.0, 3.07, 29.19], [4.35, 0.94, 52.61], [2.17, 5.85, 53.41], [2.18, 4.53, 51.08], [4.36, 2.98, 50.95], [4.36, 1.4, 48.79], [2.18, 6.02, 48.83], [2.18, 4.5, 46.63], [4.35, 2.96, 46.63], [4.36, 1.42, 44.45], [2.17, 6.04, 44.45], [2.18, 4.5, 42.27], [4.35, 2.96, 42.27], [4.36, 1.42, 40.08], [2.17, 6.04, 40.08], [2.18, 4.5, 37.9], [4.35, 2.96, 37.9], [4.35, 1.4, 35.75], [2.17, 6.03, 35.71], [2.18, 4.52, 33.5], [4.36, 2.99, 33.61], [4.36, 1.45, 31.5], [2.18, 5.93, 31.24]], "largest_force_eV_per_A": 0.052}, "notes_on_the_results": {"warnings": ["Alone, the slab of ZrCoBi has states deep in its gap, as a face that isn't fully reconstructed does. Its bare levels, the dipole and the work may therefore be far from a real surface's, and so may the line-up where the crystals hardly bond."]}, "run_times": ["structure search with the learned potential PET-MAD and D3 (55 atoms): 125 s on 16 vCPUs (AMD EPYC).", "r²SCAN+rVV10 potentials and edges of a bulk crystal in our DFT code, 2 runs (2 to 3 atoms): 6 to 8 s each on 16 vCPUs (AMD EPYC).", "HSE06 band edges of a bulk crystal in our DFT code, 2 runs (2 to 3 atoms): 12 to 15 s each on 16 vCPUs (AMD EPYC, Intel Xeon).", "r²SCAN+rVV10 relaxation of a slab in our DFT code, 3 runs (22 to 55 atoms): 39 to 164 s each on 16 vCPUs (AMD EPYC, Intel Xeon).", "r²SCAN+rVV10 single point of a slab in our DFT code, 3 runs (22 to 55 atoms): 12 to 93 s each on 16 vCPUs (AMD EPYC, Intel Xeon)."]}